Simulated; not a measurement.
{"material": "C2/c LuNbO₄(22-1) on Pnma SnSe(100)", "family": "junctions of semiconductors and insulators", "design": {"substrate": "SnSe", "film": "LuNbO4", "fit": 1}, "method": "One abrupt interface between two stoichiometric slabs in vacuum, at 0 K, with the film strained to the substrate. Indices are on the axes of each space group's standard setting. Each crystal was relaxed beforehand in r²SCAN+rVV10 in VASP. The learned potential PET-MAD ranked its faces and endings, and with D3 chose the arrangement, and but for magnetic metals and some other magnets set the film's thinning and inner displacements and each slab's far face, which DFT holds as they are. r²SCAN+rVV10 in our DFT code (PAW, 480 eV, dipole correction) relaxed up to 6 Å on each side of the interface, and the same atoms of each slab alone, for up to three pairs of endings. The values are those of the pair with the highest work of separation less the cost of its two cuts, which is the potential's less what the bare slabs gain in DFT. Band edges are those of the unstrained bulk crystals in HSE06, plus any spin–orbit shift from r²SCAN in VASP, lined up by the atoms' potentials in each slab's middle, and followed to the interface along any field there.", "check_against_measurements": {"summary": "The valence offsets were compared with published measurements on 103 pairs, whatever face was measured, and the conduction offsets on 40, many of them derived from measured gaps. They were 0.91 and 0.93 eV off (root mean square). Half of the valence offsets were within 0.38 eV, but 19 missed by over 1 eV, and the worst by 3.9 eV. Sorted afterwards, those with a face that is said to be made neutral by a partly filled plane, or with a warning of a field, did no better than predicting no change, and those with a gap of over 6 eV were about 1.2 eV off. The work and the dipole are unchecked. About a fifth of the library was added after this comparison: most of its magnets, ordered alloys and semimetals, every crystal of over 24 atoms, and those with Pr, Nd or a noble gas.", "properties": {"valence offset": {"bar": "missed, with a mean error in a change of 0.92 eV, against a bar of 0.35 and 1.76 for predicting no change", "least_change_taken_as_resolved": "0.95 eV"}, "conduction offset": {"bar": "missed, with a mean error in a change of 0.70 eV, against a bar of 0.35 and 1.42 for predicting no change", "least_change_taken_as_resolved": "0.95 eV"}}}, "known_limit": "Where our DFT code holds a lanthanide's 4f shell in the core, it uses pslibrary's PAW files with an added f projector. That projector was set by agreement with VASP, so a repeat in VASP isn't wholly independent.", "warnings": ["The 4f electrons of Lu are held in the core, as for a trivalent atom, by pslibrary's PAW files with an added f projector that was set by agreement with VASP.", "Nothing tests how far the two crystals would react in time, or whether this interface could be grown. Other faces, endings or oxygen contents can give very different values."], "substrate": {"formula": "SnSe", "space_group": "Pnma", "lattice_lengths_A": [11.486, 4.112, 4.608], "face": "(100)", "cells_in_the_ending": 1, "outer_planes_before_relaxing": "Sn, Se at 0.3 Å, Se at 2.7 Å", "on_the_relaxed_bare_face": "each element's outermost atom lies at a depth of 0.0 Å for Sn and 0.3 Å for Se", "hse06_gap_eV": 0.98, "r2scan_rvv10_gap_without_spin_orbit_coupling_eV": 0.84, "spin_orbit_coupling_included": true, "bare_ionisation_energy_eV": 4.74, "bare_electron_affinity_eV": 3.75}, "film": {"formula": "LuNbO4", "space_group": "C2/c", "lattice_lengths_A": [6.954, 10.71, 5.019], "face": "(22-1)", "cells_in_the_ending": 1, "outer_planes_before_relaxing": "O, O₃ at 1.1 Å, Lu₂Nb₂ at 1.7 Å, O₃ at 2.3 Å", "on_the_relaxed_bare_face": "each element's outermost atom lies at a depth of 0.0 Å for O, 1.7 Å for Nb and 1.9 Å for Lu", "note": "The lattice lengths are the unstrained crystal's, and the bare levels the strained film's.", "hse06_gap_eV": 5.2, "r2scan_rvv10_gap_without_spin_orbit_coupling_eV": 4.1, "spin_orbit_coupling_included": true, "bare_ionisation_energy_eV": 8.4, "bare_electron_affinity_eV": 3.2}, "fit": "2 cells of LuNbO₄(22-1) on 5 of SnSe(100), with [114] along [02-1], in 94.7 Å² and 248 atoms; the film is strained by +4.0% and −4.1% in the plane and +0.6% along its normal", "values": {"valence_offset_eV": -3.47, "conduction_offset_eV": 0.75, "work_of_separation_J_per_m2": 0.45, "shortest_distance_across_A": 2.31, "interface_dipole_eV": 0.19, "alignment": "straddling (type I), with the lower conduction edge in SnSe and the higher valence edge in SnSe"}, "standard_errors": {}, "definitions": {"valence_offset_eV": "The film's valence edge less the substrate's.", "conduction_offset_eV": "The film's conduction edge less the substrate's.", "work_of_separation_J_per_m2": "The energy to part the interface into two relaxed slabs, with the film still strained.", "shortest_distance_across_A": "The shortest distance between an atom of the substrate and one of the film.", "interface_dipole_eV": "How far joining raises the film's levels against the substrate's, from where a common vacuum level puts them."}, "search": ["the learned potential PET-MAD, with D3's dispersion, relaxed 32 placings, and has a work of separation of 0.45 J/m² for this one", "SnSe ends, before relaxing and in one cell of its face, in Sn, Se at 0.3 Å, Se at 2.7 Å", "LuNbO₄ ends, before relaxing and in one cell of its face, in O, O₃ at 1.1 Å, Lu₂Nb₂ at 1.7 Å, O₃ at 2.3 Å"], "other_endings": [], "bonding": "shortest distance across 2.31 Å (O–Sn, the film's atom first); contacts within 1.17 times their covalent radii and 0.7 Å of both atoms' shortest: O–Sn 2.1 per nm² at 2.31–2.36 Å, Lu–Se 2.1 per nm² at 3.30–3.56 Å, Nb–Sn 1.1 per nm² at 3.46 Å, Lu–Sn 2.1 per nm² at 3.47–3.56 Å", "structure": {"cell_A": [[-8.224, 4.608, 0.0], [-4.112, -9.216, 0.0], [0.0, 0.0, 57.6]], "symbols": "Sn Se Se Sn Sn Se Se Sn Sn Se Se Sn Sn Se Se Sn Sn Se Se Sn Sn Se Se Sn Sn Se Se Sn Sn Se Se Sn Sn Se Se Sn Sn Se Se Sn Sn Se Se Sn Sn Se Se Sn Sn Se Se Sn Sn Se Se Sn Sn Se Se Sn Sn Se Se Sn Sn Se Se Sn Sn Se Se Sn Sn Se Se Sn Sn Se Se Sn O O O O Nb Lu Lu Nb O O O O O O O O Nb Lu Lu Nb O O O O O O O O Nb Lu Lu Nb O O O O O O O O Nb Lu Lu Nb O O O O O O O O Nb Lu Lu Nb O O O O O O O O Nb Lu Lu Nb O O O O O O O O Nb Lu Lu Nb O O O O O O O O Nb Lu Lu Nb O O O O O O O O Nb Lu Lu Nb O O O O O O O O Nb Lu Lu Nb O O O O O O O O Nb Lu Lu Nb O O O O O O O O Nb Lu Lu Nb O O O O O O O O Nb Lu Lu Nb O O O O O O O O Nb Lu Lu Nb O O O O", "substrate_atoms": 80, "positions_from_the_learned_potential_A": [[-5.16, -0.48, 7.22], [-7.21, -2.34, 7.53], [-5.16, -0.03, 9.93], [-7.21, -2.8, 10.23], [-5.14, -1.74, 12.99], [-7.2, -4.52, 13.32], [-5.14, -2.22, 15.71], [-7.2, -4.04, 16.05], [-5.14, -0.56, 18.73], [-7.2, -2.39, 19.07], [-5.14, -0.09, 21.46], [-7.2, -2.87, 21.79], [-5.1, -1.73, 24.4], [-7.17, -4.53, 24.68], [-5.11, -2.16, 27.02], [-7.15, -4.01, 27.5], [-9.27, -5.09, 7.22], [-7.21, 2.27, 7.53], [-9.27, -4.64, 9.93], [-7.21, 1.81, 10.23], [-5.14, 2.87, 12.99], [-7.2, 0.09, 13.32], [-5.14, 2.39, 15.71], [-7.2, 0.56, 16.05], [-9.25, -5.17, 18.73], [-7.2, 2.22, 19.07], [-9.25, -4.7, 21.46], [-7.2, 1.74, 21.79], [-9.27, -6.3, 24.67], [-7.14, 0.09, 24.94], [-5.11, 2.38, 27.52], [-7.28, 0.56, 27.59], [-1.04, -0.48, 7.22], [-3.1, -2.34, 7.53], [-1.05, -0.03, 9.93], [-3.1, -2.8, 10.23], [-1.03, -1.74, 12.99], [-3.08, -4.52, 13.32], [-1.03, -2.22, 15.71], [-3.08, -4.04, 16.05], [-1.03, -0.56, 18.73], [-3.08, -2.39, 19.07], [-1.03, -0.09, 21.46], [-3.08, -2.87, 21.79], [-0.98, -1.72, 24.39], [-3.1, -4.62, 24.97], [-1.06, -2.27, 27.05], [-3.13, -3.93, 27.55], [-5.16, -5.09, 7.22], [-7.21, -6.95, 7.53], [-5.16, -4.64, 9.93], [-7.21, -7.41, 10.23], [-5.14, -6.35, 12.99], [-3.08, 0.09, 13.32], [-5.14, -6.82, 15.71], [-3.08, 0.56, 16.05], [-5.14, -5.17, 18.73], [-7.2, -7.0, 19.07], [-5.14, -4.7, 21.46], [-7.2, -7.48, 21.79], [-5.16, -6.43, 24.77], [-3.05, 0.11, 24.81], [-5.21, -6.86, 27.63], [-3.14, 0.42, 27.53], [-9.27, -0.48, 7.22], [-3.1, -6.95, 7.53], [-9.27, -0.03, 9.93], [-11.33, -2.8, 10.23], [-9.25, -1.74, 12.99], [-11.31, -4.52, 13.32], [-9.25, -2.22, 15.71], [-11.31, -4.04, 16.05], [-9.25, -0.56, 18.73], [-11.31, -2.39, 19.07], [-9.25, -0.09, 21.46], [-11.31, -2.87, 21.79], [-9.21, -1.83, 24.73], [-11.33, -4.5, 24.79], [-9.1, -1.98, 27.42], [-11.26, -4.05, 27.82], [-11.19, -3.03, 50.38], [-7.65, 3.39, 49.37], [-2.24, -0.23, 49.3], [-7.69, -5.7, 49.18], [-1.09, -1.57, 48.69], [-3.68, -4.15, 48.5], [-6.37, -7.37, 48.5], [-10.84, -3.08, 48.69], [-10.53, -1.23, 48.22], [-9.67, -4.45, 47.92], [-4.33, -7.95, 47.9], [-5.44, -5.35, 47.53], [-1.14, -1.24, 46.81], [-6.58, -7.64, 46.4], [-3.19, -4.26, 46.35], [-10.65, -2.9, 45.98], [-10.34, -1.08, 45.69], [-4.57, -8.44, 45.7], [-9.13, -4.43, 45.65], [-5.56, -4.92, 45.68], [-7.25, 3.79, 45.24], [-4.42, -6.29, 45.03], [-7.21, -5.35, 44.92], [-2.23, -0.21, 44.49], [-10.35, -0.7, 43.88], [-9.48, -4.85, 43.47], [-4.06, -8.42, 43.38], [-5.28, -4.76, 43.13], [-11.16, -5.23, 42.78], [-7.5, -5.72, 42.73], [-3.8, -6.31, 42.7], [-2.2, 0.12, 42.66], [-6.03, -7.26, 42.3], [-1.08, -1.29, 42.06], [-10.05, -2.56, 41.96], [-3.01, -4.41, 41.56], [-11.13, -4.91, 40.95], [-4.09, -6.75, 40.54], [-6.9, -5.71, 40.44], [-1.94, 0.25, 40.2], [-5.78, -7.13, 39.85], [-10.34, -3.01, 39.8], [-8.7, 3.31, 39.77], [-2.98, -4.09, 39.73], [-8.87, -4.55, 39.37], [-10.09, -0.89, 39.13], [-4.66, -4.46, 39.03], [-12.01, -4.0, 38.62], [-5.75, -6.81, 38.02], [-8.99, 2.87, 37.61], [-9.73, -3.0, 37.51], [-2.73, -3.95, 37.27], [-8.61, -4.42, 36.92], [-4.95, -4.91, 36.87], [-9.48, -0.89, 36.84], [-3.76, -8.29, 36.79], [-3.48, -6.45, 36.43], [-10.87, -5.09, 36.19], [-1.33, 0.55, 36.1], [-6.63, -5.9, 35.69], [-8.62, -4.1, 35.06], [-9.8, -1.25, 34.64], [-4.34, -4.92, 34.52], [-11.81, -3.49, 34.31], [-3.22, -6.3, 33.87], [-1.68, 0.15, 33.94], [-10.35, -5.07, 33.88], [-6.68, -5.56, 33.88], [-8.42, 3.19, 33.48], [-5.58, -6.93, 33.2], [-2.17, -3.58, 33.14], [-9.69, -3.07, 32.77], [-3.33, -5.91, 32.0], [-10.62, -5.56, 31.65], [-1.1, 0.24, 31.71], [-6.49, -5.4, 31.34], [-8.28, 3.41, 31.03], [-2.39, -3.87, 31.02], [-5.08, -7.02, 30.94], [-9.69, -2.7, 30.91], [-3.12, 1.38, 30.45], [-2.36, -1.74, 30.39], [-11.32, -3.03, 30.07], [-8.03, 3.69, 29.3], [-5.02, -0.73, 50.38], [-5.6, -3.52, 49.37], [-8.41, -2.53, 49.3], [-1.52, -3.4, 49.18], [-7.26, -3.88, 48.69], [-5.73, 2.76, 48.5], [-8.43, -0.46, 48.5], [-4.67, -0.77, 48.69], [-4.36, 1.08, 48.22], [-3.51, -2.15, 47.92], [-6.39, -1.03, 47.9], [-7.49, 1.57, 47.53], [-7.31, -3.55, 46.81], [-8.63, -0.73, 46.4], [-5.24, 2.65, 46.35], [-4.48, -0.6, 45.98], [-4.17, 1.22, 45.69], [-6.63, -1.53, 45.7], [-2.96, -2.12, 45.65], [-7.62, 1.99, 45.68], [-5.19, -3.12, 45.24], [-6.48, 0.63, 45.03], [-9.26, 1.56, 44.92], [-8.39, -2.51, 44.49], [-4.19, 1.6, 43.88], [-3.31, -2.55, 43.47], [-6.12, -1.51, 43.38], [-7.33, 2.15, 43.13], [-5.0, -2.92, 42.78], [-9.56, 1.19, 42.73], [-5.86, 0.61, 42.7], [-8.37, -2.19, 42.66], [-8.09, -0.35, 42.3], [-7.25, -3.6, 42.06], [-3.88, -0.26, 41.96], [-5.06, 2.5, 41.56], [-4.97, -2.6, 40.95], [-6.15, 0.16, 40.54], [-8.95, 1.2, 40.44], [-8.11, -2.05, 40.2], [-7.83, -0.21, 39.85], [-4.17, -0.7, 39.8], [-6.64, -3.6, 39.77], [-9.15, -6.39, 39.73], [-2.7, -2.25, 39.37], [-3.92, 1.41, 39.13], [-6.72, 2.45, 39.03], [-5.84, -1.7, 38.62], [-7.8, 0.11, 38.02], [-6.93, -4.04, 37.61], [-3.57, -0.7, 37.51], [-8.89, -6.26, 37.27], [-2.45, -2.11, 36.92], [-7.01, 2.0, 36.87], [-3.31, 1.42, 36.84], [-5.82, -1.38, 36.79], [-5.54, 0.46, 36.43], [-4.7, -2.79, 36.19], [-7.5, -1.75, 36.1], [-8.68, 1.01, 35.69], [-2.44, -1.78, 35.07], [-3.62, 1.08, 34.64], [-6.43, 1.98, 34.51], [-5.64, -1.18, 34.3], [-5.26, 0.62, 33.88], [-7.87, -2.17, 33.94], [-4.15, -2.76, 33.92], [-8.71, 1.36, 33.89], [-6.36, -3.73, 33.5], [-7.65, -0.03, 33.19], [-8.38, -5.89, 33.13], [-3.5, -0.74, 32.8], [-5.39, 1.03, 32.01], [-4.41, -3.27, 31.72], [-7.35, -2.16, 31.69], [-8.5, 1.52, 31.24], [-6.16, -3.53, 31.1], [-8.6, -6.18, 31.0], [-7.14, -0.15, 31.0], [-3.58, -0.43, 30.93], [-9.26, -0.9, 30.48], [-8.6, -4.08, 30.29], [-5.21, -0.88, 30.25], [-5.9, -3.56, 29.36]], "relaxed_positions_A": [[-5.16, -0.48, 7.22], [-7.21, -2.34, 7.53], [-5.16, -0.03, 9.93], [-7.21, -2.8, 10.23], [-5.14, -1.74, 12.99], [-7.2, -4.52, 13.32], [-5.14, -2.22, 15.71], [-7.2, -4.04, 16.05], [-5.14, -0.56, 18.73], [-7.2, -2.39, 19.07], [-5.14, -0.09, 21.46], [-7.2, -2.87, 21.79], [-5.14, -1.71, 24.36], [-7.2, -4.59, 24.68], [-5.14, -2.2, 26.98], [-7.18, -4.07, 27.48], [-9.27, -5.09, 7.22], [-7.21, 2.27, 7.53], [-9.27, -4.64, 9.93], [-7.21, 1.81, 10.23], [-5.14, 2.87, 12.99], [-7.2, 0.09, 13.32], [-5.14, 2.39, 15.71], [-7.2, 0.56, 16.05], [-9.25, -5.17, 18.73], [-7.2, 2.22, 19.07], [-9.25, -4.7, 21.46], [-7.2, 1.74, 21.79], [-9.28, -6.35, 24.64], [-7.19, 0.08, 24.95], [-5.15, 2.32, 27.55], [-7.33, 0.55, 27.61], [-1.04, -0.48, 7.22], [-3.1, -2.34, 7.53], [-1.05, -0.03, 9.93], [-3.1, -2.8, 10.23], [-1.03, -1.74, 12.99], [-3.08, -4.52, 13.32], [-1.03, -2.22, 15.71], [-3.08, -4.04, 16.05], [-1.03, -0.56, 18.73], [-3.08, -2.39, 19.07], [-1.03, -0.09, 21.46], [-3.08, -2.87, 21.79], [-1.01, -1.72, 24.33], [-3.14, -4.67, 24.97], [-1.09, -2.28, 27.02], [-3.16, -3.95, 27.55], [-5.16, -5.09, 7.22], [-7.21, -6.95, 7.53], [-5.16, -4.64, 9.93], [-7.21, -7.41, 10.23], [-5.14, -6.35, 12.99], [-3.08, 0.09, 13.32], [-5.14, -6.82, 15.71], [-3.08, 0.56, 16.05], [-5.14, -5.17, 18.73], [-7.2, -7.0, 19.07], [-5.14, -4.7, 21.46], [-7.2, -7.48, 21.79], [-5.19, -6.49, 24.74], [-3.08, 0.12, 24.83], [-5.22, -6.96, 27.64], [-3.16, 0.36, 27.55], [-9.27, -0.48, 7.22], [-3.1, -6.95, 7.53], [-9.27, -0.03, 9.93], [-11.33, -2.8, 10.23], [-9.25, -1.74, 12.99], [-11.31, -4.52, 13.32], [-9.25, -2.22, 15.71], [-11.31, -4.04, 16.05], [-9.25, -0.56, 18.73], [-11.31, -2.39, 19.07], [-9.25, -0.09, 21.46], [-11.31, -2.87, 21.79], [-9.23, -1.84, 24.7], [-11.33, -4.52, 24.76], [-9.15, -2.07, 27.39], [-11.25, -4.13, 27.68], [-11.19, -3.04, 50.31], [-7.65, 3.39, 49.31], [-2.24, -0.23, 49.23], [-7.69, -5.7, 49.11], [-1.1, -1.58, 48.62], [-3.68, -4.16, 48.44], [-6.38, -7.37, 48.43], [-10.84, -3.08, 48.62], [-10.53, -1.23, 48.16], [-9.68, -4.45, 47.85], [-4.33, -7.95, 47.83], [-5.44, -5.35, 47.46], [-1.15, -1.24, 46.75], [-6.58, -7.65, 46.34], [-3.19, -4.27, 46.29], [-10.65, -2.9, 45.91], [-10.34, -1.09, 45.62], [-4.58, -8.45, 45.63], [-9.13, -4.43, 45.59], [-5.57, -4.93, 45.61], [-7.25, 3.79, 45.18], [-4.42, -6.29, 44.97], [-7.21, -5.35, 44.85], [-2.23, -0.21, 44.42], [-10.36, -0.71, 43.81], [-9.48, -4.86, 43.41], [-4.06, -8.42, 43.31], [-5.28, -4.77, 43.07], [-11.17, -5.23, 42.72], [-7.5, -5.72, 42.67], [-3.81, -6.31, 42.64], [-2.2, 0.11, 42.59], [-6.03, -7.26, 42.23], [-1.08, -1.3, 41.99], [-10.05, -2.56, 41.9], [-3.01, -4.41, 41.49], [-11.14, -4.91, 40.88], [-4.09, -6.76, 40.47], [-6.9, -5.72, 40.38], [-1.95, 0.25, 40.13], [-5.78, -7.13, 39.78], [-10.34, -3.01, 39.74], [-8.7, 3.31, 39.7], [-2.98, -4.09, 39.66], [-8.87, -4.55, 39.3], [-10.09, -0.89, 39.06], [-4.67, -4.46, 38.97], [-12.01, -4.01, 38.56], [-5.75, -6.81, 37.95], [-8.99, 2.87, 37.54], [-9.74, -3.01, 37.45], [-2.73, -3.96, 37.2], [-8.62, -4.42, 36.85], [-4.95, -4.91, 36.81], [-9.48, -0.89, 36.77], [-3.76, -8.29, 36.73], [-3.48, -6.45, 36.37], [-10.87, -5.09, 36.13], [-1.33, 0.55, 36.03], [-6.63, -5.9, 35.63], [-8.62, -4.1, 35.01], [-9.78, -1.27, 34.61], [-4.32, -4.91, 34.5], [-11.8, -3.49, 34.26], [-3.21, -6.29, 33.84], [-1.68, 0.15, 33.88], [-10.35, -5.08, 33.83], [-6.68, -5.55, 33.81], [-8.41, 3.21, 33.5], [-5.56, -6.93, 33.17], [-2.18, -3.59, 33.13], [-9.68, -3.07, 32.74], [-3.34, -5.89, 31.98], [-10.6, -5.58, 31.65], [-1.09, 0.23, 31.69], [-6.48, -5.4, 31.35], [-8.26, 3.39, 31.0], [-2.37, -3.87, 31.02], [-5.09, -7.03, 30.93], [-9.7, -2.71, 30.87], [-3.11, 1.39, 30.47], [-2.34, -1.77, 30.39], [-11.34, -3.08, 30.12], [-7.98, 3.56, 29.28], [-5.02, -0.73, 50.31], [-5.6, -3.52, 49.31], [-8.41, -2.53, 49.23], [-1.53, -3.4, 49.11], [-7.26, -3.88, 48.62], [-5.74, 2.76, 48.44], [-8.43, -0.46, 48.43], [-4.67, -0.77, 48.62], [-4.36, 1.08, 48.16], [-3.51, -2.15, 47.85], [-6.39, -1.04, 47.83], [-7.5, 1.56, 47.46], [-7.31, -3.55, 46.75], [-8.63, -0.73, 46.34], [-5.25, 2.65, 46.29], [-4.49, -0.6, 45.91], [-4.17, 1.22, 45.62], [-6.63, -1.53, 45.63], [-2.96, -2.12, 45.59], [-7.62, 1.99, 45.61], [-5.19, -3.12, 45.18], [-6.48, 0.63, 44.97], [-9.26, 1.56, 44.85], [-8.4, -2.51, 44.42], [-4.19, 1.6, 43.81], [-3.31, -2.55, 43.41], [-6.12, -1.51, 43.31], [-7.33, 2.15, 43.07], [-5.0, -2.92, 42.72], [-9.56, 1.19, 42.67], [-5.86, 0.6, 42.64], [-8.37, -2.19, 42.59], [-8.09, -0.35, 42.23], [-7.25, -3.6, 41.99], [-3.88, -0.26, 41.9], [-5.07, 2.5, 41.49], [-4.97, -2.6, 40.88], [-6.15, 0.16, 40.47], [-8.96, 1.2, 40.38], [-8.12, -2.06, 40.13], [-7.84, -0.21, 39.78], [-4.17, -0.71, 39.74], [-6.64, -3.6, 39.7], [-9.15, -6.39, 39.66], [-2.7, -2.25, 39.3], [-3.92, 1.41, 39.06], [-6.72, 2.45, 38.97], [-5.85, -1.7, 38.56], [-7.81, 0.1, 37.95], [-6.93, -4.05, 37.54], [-3.57, -0.7, 37.45], [-8.9, -6.26, 37.2], [-2.45, -2.11, 36.85], [-7.01, 2.0, 36.81], [-3.31, 1.41, 36.77], [-5.82, -1.38, 36.73], [-5.54, 0.46, 36.37], [-4.7, -2.79, 36.13], [-7.5, -1.76, 36.03], [-8.68, 1.01, 35.63], [-2.45, -1.78, 35.02], [-3.61, 1.07, 34.61], [-6.4, 1.99, 34.49], [-5.62, -1.19, 34.26], [-5.25, 0.62, 33.84], [-7.87, -2.18, 33.88], [-4.15, -2.76, 33.86], [-8.69, 1.37, 33.82], [-6.35, -3.72, 33.5], [-7.62, -0.05, 33.18], [-8.39, -5.9, 33.1], [-3.49, -0.74, 32.76], [-5.39, 1.03, 31.98], [-4.39, -3.27, 31.7], [-7.32, -2.14, 31.67], [-8.5, 1.51, 31.32], [-6.14, -3.53, 31.06], [-8.58, -6.17, 30.97], [-7.14, -0.16, 31.0], [-3.57, -0.43, 30.89], [-9.25, -0.89, 30.49], [-8.57, -4.08, 30.28], [-5.21, -0.89, 30.24], [-5.87, -3.59, 29.33]], "largest_force_eV_per_A": 0.017}, "run_times": ["structure search with the learned potential PET-MAD and D3 (248 atoms): 621 s on 16 vCPUs (AMD EPYC).", "r²SCAN+rVV10 potentials and edges of a bulk crystal in our DFT code (8 atoms): 18 s on 16 vCPUs (AMD EPYC).", "HSE06 band edges of a bulk crystal in our DFT code (8 atoms): 15 s on 16 vCPUs (AMD EPYC).", "r²SCAN+rVV10 potentials and edges of a bulk crystal in our DFT code (12 atoms): 8 s on 16 vCPUs (AMD EPYC).", "HSE06 band edges of a bulk crystal in our DFT code (12 atoms): 42 s on 16 vCPUs (AMD EPYC).", "r²SCAN+rVV10 relaxation of a slab in our DFT code, 4 runs (168 to 248 atoms): 867 to 13,126 s each on 16 vCPUs (AMD EPYC, Intel Xeon).", "r²SCAN+rVV10 single point of a slab in our DFT code, 2 runs (168 to 248 atoms): 172 to 1,902 s each on 16 vCPUs (AMD EPYC).", "r²SCAN+rVV10 relaxation of a slab in our DFT code (80 atoms): 105 s on 16 vCPUs (Intel Xeon).", "r²SCAN+rVV10 single point of a slab in our DFT code (80 atoms): 79 s on 16 vCPUs (Intel Xeon)."]}